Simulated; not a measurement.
{"material": "F-43m BN(110) on Ia-3 Sc₂O₃(110)", "family": "junctions of semiconductors and insulators", "design": {"substrate": "Sc2O3", "film": "BN F-43m", "fit": 1}, "method": "One abrupt interface between two stoichiometric slabs in vacuum, at 0 K, with the film strained to the substrate. Indices are on the axes of each space group's standard setting. Each crystal was relaxed beforehand in r²SCAN+rVV10 in VASP. The learned potential PET-MAD ranked its faces and endings, and with D3 chose the arrangement, and but for magnetic metals and some other magnets set the film's thinning and inner displacements and each slab's far face, which DFT holds as they are. r²SCAN+rVV10 in our DFT code (PAW, 480 eV, dipole correction) relaxed up to 6 Å on each side of the interface, and the same atoms of each slab alone, for up to three pairs of endings. The values are those of the pair with the highest work of separation less the cost of its two cuts, which is the potential's less what the bare slabs gain in DFT. Band edges are those of the unstrained bulk crystals in HSE06, plus any spin–orbit shift from r²SCAN in VASP, lined up by the atoms' potentials in each slab's middle, and followed to the interface along any field there.", "check_against_measurements": {"summary": "The valence offsets were compared with published measurements on 103 pairs, whatever face was measured, and the conduction offsets on 40, many of them derived from measured gaps. They were 0.91 and 0.93 eV off (root mean square). Half of the valence offsets were within 0.38 eV, but 19 missed by over 1 eV, and the worst by 3.9 eV. Sorted afterwards, those with a face that is said to be made neutral by a partly filled plane, or with a warning of a field, did no better than predicting no change, and those with a gap of over 6 eV were about 1.2 eV off. The work and the dipole are unchecked. About a fifth of the library was added after this comparison: most of its magnets, ordered alloys and semimetals, every crystal of over 24 atoms, and those with Pr, Nd or a noble gas.", "properties": {"valence offset": {"bar": "missed, with a mean error in a change of 0.92 eV, against a bar of 0.35 and 1.76 for predicting no change", "least_change_taken_as_resolved": "0.95 eV"}, "conduction offset": {"bar": "missed, with a mean error in a change of 0.70 eV, against a bar of 0.35 and 1.42 for predicting no change", "least_change_taken_as_resolved": "0.95 eV"}}}, "known_limit": "Our DFT code often warns that a k-mesh, which is shifted off Γ, lacks the crystal's symmetry. For 107 bulk crystals with that warning, the HSE06 gaps were within 0.1 eV of VASP's. Its effect on the slabs is untested.", "warnings": ["Only those faces of Sc₂O₃ that have small cells were tried, so it may have one of lower energy.", "Nothing tests how far the two crystals would react in time, or whether this interface could be grown. Other faces, endings or oxygen contents can give very different values."], "substrate": {"formula": "Sc2O3", "space_group": "Ia-3", "lattice_lengths_A": [9.841, 9.841, 9.841], "face": "(110)", "cells_in_the_ending": 1, "outer_planes_before_relaxing": "ScO₃, Sc₃O₂ at 0.4 Å, O at 0.6 Å, Sc₃O₃ at 2.0 Å", "on_the_relaxed_bare_face": "each element's outermost atom lies at a depth of 0.0 Å for O and 0.3 Å for Sc", "hse06_gap_eV": 5.69, "r2scan_rvv10_gap_without_spin_orbit_coupling_eV": 4.42, "spin_orbit_coupling_included": false, "bare_ionisation_energy_eV": 6.65, "bare_electron_affinity_eV": 0.97}, "film": {"formula": "BN", "space_group": "F-43m", "lattice_lengths_A": [3.611, 3.611, 3.611], "face": "(110)", "cells_in_the_ending": 1, "outer_planes_before_relaxing": "BN, BN at 1.3 Å, BN at 2.6 Å", "on_the_relaxed_bare_face": "each element's outermost atom lies at a depth of 0.0 Å for N and 0.2 Å for B", "note": "The lattice lengths are the unstrained crystal's, and the bare levels the strained film's.", "hse06_gap_eV": 5.79, "r2scan_rvv10_gap_without_spin_orbit_coupling_eV": 4.96, "spin_orbit_coupling_included": false, "bare_ionisation_energy_eV": 7.87, "bare_electron_affinity_eV": 2.08}, "fit": "8 cells of BN(110) on 1 of Sc₂O₃(110), with [1-1-2] along [1-1-1], in 68.5 Å² and 296 atoms; the film is strained by −3.6% and −3.6% in the plane and +0.8% along its normal", "values": {"valence_offset_eV": 1.47, "conduction_offset_eV": 1.57, "work_of_separation_J_per_m2": 1.88, "shortest_distance_across_A": 1.49, "interface_dipole_eV": 2.69, "alignment": "staggered (type II), with the lower conduction edge in Sc₂O₃ and the higher valence edge in BN"}, "standard_errors": {}, "definitions": {"valence_offset_eV": "The film's valence edge less the substrate's.", "conduction_offset_eV": "The film's conduction edge less the substrate's.", "work_of_separation_J_per_m2": "The energy to part the interface into two relaxed slabs, with the film still strained.", "shortest_distance_across_A": "The shortest distance between an atom of the substrate and one of the film.", "interface_dipole_eV": "How far joining raises the film's levels against the substrate's, from where a common vacuum level puts them."}, "search": ["the learned potential PET-MAD, with D3's dispersion, relaxed 32 placings of 2 pairs of endings, and has a work of separation of 2.06 J/m² for this one", "Sc₂O₃ ends, before relaxing and in one cell of its face, in ScO₃, Sc₃O₂ at 0.4 Å, O at 0.6 Å, Sc₃O₃ at 2.0 Å", "BN ends, before relaxing and in one cell of its face, in BN, BN at 1.3 Å, BN at 2.6 Å"], "other_endings": ["in the same DFT with Sc₂O₃ ending in Sc₃O₃, ScO₃ at 0.4 Å, ScO₃ at 1.8 Å, Sc₃O₂ at 2.1 Å, which ranks 0.11 J/m² behind: valence offset +1.41 eV, conduction offset +1.51 eV, dipole +2.78 eV and work of separation 1.76 J/m², with a bare ionisation energy of 6.50 eV for Sc₂O₃ and B–O nearest across (its joined cell's furthest atom, of Sc, moved 0.45 Å)"], "bonding": "shortest distance across 1.49 Å (B–O, the film's atom first); contacts within 1.17 times their covalent radii and 0.7 Å of both atoms' shortest: B–O 4.4 per nm² at 1.49–1.59 Å, N–Sc 5.8 per nm² at 2.11–2.16 Å, B–Sc 5.8 per nm² at 2.73–2.82 Å", "structure": {"cell_A": [[8.523, 0.0, 0.0], [-2.841, 8.035, 0.0], [0.0, 0.0, 48.0]], "symbols": "Sc O O O Sc Sc O O O Sc O Sc O O Sc Sc O Sc O O Sc O O O Sc Sc O O O Sc O Sc O O Sc Sc O Sc O O Sc O O O Sc Sc O O O Sc O Sc O O Sc Sc O Sc O O Sc O O O Sc Sc O O O Sc O Sc O O Sc Sc O Sc O O Sc O O O Sc Sc O O O Sc O Sc O O Sc Sc O Sc O O Sc O O O Sc Sc O O O Sc O Sc O O Sc Sc O Sc O O B N B N B N B N B N B N B N B N B N B N B N B N B N B N B N B N B N B N B N B N B N B N B N B N B N B N B N B N B N B N B N B N B N B N B N B N B N B N B N B N B N B N B N B N B N B N B N B N B N B N B N B N B N B N B N B N B N B N B N B N B N B N B N B N B N B N B N B N B N B N B N B N B N B N B N B N B N B N B N B N B N B N B N B N B N B N B N B N", "substrate_atoms": 120, "positions_from_the_learned_potential_A": [[4.63, 2.94, 7.13], [0.31, 6.83, 7.01], [0.88, 1.27, 7.01], [5.25, 0.99, 7.1], [7.33, 1.28, 7.31], [1.64, 5.37, 7.29], [4.83, 7.36, 7.37], [6.53, 3.29, 7.32], [3.57, 4.7, 7.17], [-1.62, 7.32, 7.46], [0.82, 4.05, 8.49], [4.08, 0.16, 8.51], [3.53, 2.27, 8.65], [6.37, 5.71, 8.8], [1.43, 2.04, 8.81], [4.32, 6.02, 8.75], [2.2, 6.37, 8.92], [-1.22, 3.91, 9.11], [-0.64, 1.82, 9.18], [2.02, 0.05, 9.17], [1.65, 4.88, 10.38], [4.86, 7.3, 10.43], [4.85, 0.72, 10.41], [3.78, 4.79, 10.5], [4.06, 2.74, 10.62], [-1.64, 6.75, 10.6], [6.09, 3.16, 10.68], [1.9, 2.85, 10.76], [-0.4, 5.02, 10.76], [6.89, 1.13, 10.85], [-0.67, 7.93, 11.99], [4.06, 6.17, 12.07], [1.9, 5.99, 12.07], [-0.41, 2.16, 12.24], [-1.42, 4.02, 12.32], [4.26, 0.0, 12.32], [6.09, 5.88, 12.39], [1.62, 1.87, 12.56], [3.78, 2.05, 12.56], [6.35, 0.1, 12.64], [-1.22, 6.89, 13.81], [6.09, 3.02, 13.89], [3.78, 5.22, 13.9], [-0.41, 4.89, 13.97], [1.62, 5.31, 14.06], [7.31, 1.29, 14.06], [1.9, 3.25, 14.15], [0.82, 7.31, 14.21], [0.82, 0.73, 14.22], [4.06, 3.16, 14.3], [3.66, 8.03, 15.47], [6.9, 4.16, 15.55], [-2.17, 6.26, 15.55], [3.51, 1.68, 15.72], [4.26, 6.03, 15.8], [1.42, 2.01, 15.8], [-0.67, 2.34, 15.87], [1.62, 7.89, 16.04], [2.17, 5.8, 16.04], [4.86, 4.02, 16.12], [7.31, 0.86, 17.29], [2.02, 3.29, 17.37], [-0.82, 4.74, 17.38], [0.94, 0.77, 17.45], [-1.62, 6.74, 17.54], [4.06, 2.73, 17.54], [0.41, 7.17, 17.63], [4.74, 6.84, 17.69], [5.27, 1.0, 17.7], [1.22, 5.17, 17.78], [5.01, 3.92, 18.95], [1.22, 2.15, 19.03], [7.58, 1.97, 19.03], [2.43, 6.17, 19.2], [4.26, 0.0, 19.27], [-1.42, 4.02, 19.27], [3.25, 1.86, 19.35], [4.46, 5.88, 19.52], [-1.9, 6.07, 19.52], [0.67, 4.12, 19.6], [4.46, 2.87, 20.77], [0.41, 7.04, 20.85], [0.94, 1.2, 20.86], [5.27, 0.87, 20.92], [7.31, 1.29, 21.01], [1.62, 5.31, 21.01], [4.74, 7.27, 21.1], [6.5, 3.29, 21.17], [3.66, 4.74, 21.18], [-1.62, 7.17, 21.26], [0.8, 4.02, 22.42], [4.06, 0.15, 22.48], [3.52, 2.23, 22.51], [6.36, 5.7, 22.69], [1.42, 2.01, 22.69], [4.28, 6.02, 22.73], [2.19, 6.37, 22.82], [-1.21, 3.88, 22.95], [7.84, 1.77, 23.01], [2.01, 0.0, 23.05], [1.67, 4.9, 24.22], [4.89, 7.28, 24.42], [4.86, 0.76, 24.35], [3.82, 4.76, 24.37], [4.04, 2.73, 24.52], [-1.6, 6.76, 24.51], [6.06, 3.17, 24.55], [1.92, 2.84, 24.57], [-0.41, 5.03, 24.64], [6.89, 1.15, 24.78], [-0.65, 7.97, 25.75], [4.09, 6.15, 25.95], [2.02, 6.03, 25.84], [-0.45, 2.23, 26.02], [-1.39, 3.98, 26.04], [1.38, 7.86, 26.07], [6.18, 5.89, 26.55], [1.52, 1.72, 26.16], [3.55, 2.12, 26.58], [6.3, 0.1, 26.62], [-0.15, 1.72, 40.75], [8.21, 0.34, 40.99], [-2.43, 7.86, 39.71], [1.83, 0.33, 39.68], [-0.3, 7.86, 38.36], [8.23, 0.32, 38.38], [-2.43, 7.86, 37.1], [1.84, 0.32, 37.1], [-0.3, 1.83, 35.81], [8.23, 0.32, 35.81], [-2.43, 7.86, 34.52], [1.84, 0.32, 34.52], [-0.3, 7.86, 33.24], [8.23, 0.32, 33.24], [-2.43, 7.86, 31.95], [1.84, 0.32, 31.95], [-0.3, 7.86, 30.69], [8.23, 0.31, 30.67], [-2.45, 7.85, 29.33], [1.83, 0.32, 29.38], [-0.17, 7.72, 28.32], [8.25, 0.35, 28.08], [-1.57, 5.74, 40.75], [6.79, 4.35, 40.99], [-1.01, 3.84, 39.71], [0.41, 4.35, 39.68], [1.12, 3.84, 38.36], [6.81, 4.34, 38.38], [-1.01, 3.84, 37.1], [0.42, 4.34, 37.1], [-1.72, 5.85, 35.81], [6.81, 4.34, 35.81], [-1.01, 3.84, 34.52], [0.42, 4.34, 34.52], [1.12, 3.84, 33.24], [6.81, 4.34, 33.24], [-1.01, 3.84, 31.95], [0.42, 4.34, 31.95], [1.13, 3.84, 30.71], [6.81, 4.34, 30.68], [-1.0, 3.84, 29.4], [0.41, 4.35, 29.4], [1.28, 3.77, 28.38], [6.83, 4.31, 28.14], [4.11, 7.75, 40.75], [3.95, 6.36, 40.99], [4.67, 5.85, 39.71], [6.09, 6.35, 39.68], [-1.72, 5.85, 38.36], [3.97, 6.35, 38.38], [4.67, 5.85, 37.1], [6.1, 6.35, 37.1], [3.96, 7.86, 35.81], [3.97, 6.35, 35.81], [4.67, 5.85, 34.52], [6.1, 6.35, 34.52], [-1.72, 5.85, 33.24], [3.97, 6.35, 33.24], [4.67, 5.85, 31.95], [6.1, 6.35, 31.95], [-1.73, 5.86, 30.64], [3.97, 6.35, 30.66], [4.68, 5.87, 29.35], [6.08, 6.35, 29.32], [-1.71, 5.8, 27.95], [3.93, 6.35, 28.1], [4.11, 1.72, 40.75], [3.95, 0.34, 40.99], [1.83, 7.86, 39.71], [6.09, 0.33, 39.68], [3.96, 7.86, 38.36], [3.97, 0.32, 38.38], [1.83, 7.86, 37.1], [6.1, 0.32, 37.1], [3.96, 1.83, 35.81], [3.97, 0.32, 35.81], [1.83, 7.86, 34.52], [6.1, 0.32, 34.52], [3.96, 7.86, 33.24], [3.97, 0.32, 33.24], [1.83, 7.86, 31.95], [6.1, 0.32, 31.95], [3.96, 7.86, 30.64], [3.97, 0.32, 30.67], [1.84, 7.88, 29.37], [6.1, 0.33, 29.34], [4.01, 7.87, 27.96], [3.95, 0.32, 28.12], [5.54, 3.73, 40.75], [5.37, 2.34, 40.99], [6.1, 1.83, 39.71], [7.51, 2.34, 39.68], [-0.3, 1.83, 38.36], [5.39, 2.33, 38.38], [6.09, 1.83, 37.1], [7.52, 2.33, 37.1], [5.38, 3.84, 35.81], [5.39, 2.33, 35.81], [6.09, 1.83, 34.52], [7.52, 2.33, 34.52], [-0.3, 1.83, 33.24], [5.39, 2.33, 33.24], [6.09, 1.83, 31.95], [7.52, 2.33, 31.95], [-0.3, 1.82, 30.69], [5.39, 2.33, 30.67], [6.09, 1.82, 29.35], [7.51, 2.33, 29.4], [-0.18, 1.73, 28.31], [5.41, 2.35, 28.08], [2.69, 5.74, 40.75], [2.53, 4.35, 40.99], [3.25, 3.84, 39.71], [4.67, 4.35, 39.68], [5.38, 3.84, 38.36], [2.55, 4.34, 38.38], [3.25, 3.84, 37.1], [4.68, 4.34, 37.1], [2.54, 5.85, 35.81], [2.55, 4.34, 35.81], [3.25, 3.84, 34.52], [4.68, 4.34, 34.52], [5.38, 3.84, 33.24], [2.55, 4.34, 33.24], [3.25, 3.84, 31.95], [4.68, 4.34, 31.95], [5.38, 3.84, 30.7], [2.55, 4.34, 30.67], [3.27, 3.82, 29.37], [4.67, 4.35, 29.38], [5.55, 3.71, 28.36], [2.52, 4.37, 28.09], [-0.15, 7.75, 40.75], [-0.31, 6.36, 40.99], [0.41, 5.85, 39.71], [1.83, 6.35, 39.68], [2.54, 5.85, 38.36], [-0.29, 6.35, 38.38], [0.41, 5.85, 37.1], [1.84, 6.35, 37.1], [-0.3, 7.86, 35.81], [-0.29, 6.35, 35.81], [0.41, 5.85, 34.52], [1.84, 6.35, 34.52], [2.54, 5.85, 33.24], [-0.29, 6.35, 33.24], [0.41, 5.85, 31.95], [1.84, 6.35, 31.95], [2.54, 5.85, 30.69], [-0.3, 6.35, 30.67], [0.38, 5.86, 29.35], [1.81, 6.36, 29.39], [2.66, 5.75, 28.34], [-0.31, 6.34, 28.07], [1.27, 3.73, 40.75], [1.11, 2.34, 40.99], [1.83, 1.83, 39.71], [3.25, 2.34, 39.68], [3.96, 1.83, 38.36], [1.13, 2.33, 38.38], [1.83, 1.83, 37.1], [3.26, 2.33, 37.1], [1.12, 3.84, 35.81], [1.13, 2.33, 35.81], [1.83, 1.83, 34.52], [3.26, 2.33, 34.52], [3.96, 1.83, 33.24], [1.13, 2.33, 33.24], [1.83, 1.83, 31.95], [3.26, 2.33, 31.95], [3.97, 1.83, 30.65], [1.13, 2.33, 30.68], [1.87, 1.82, 29.4], [3.26, 2.33, 29.35], [4.04, 1.82, 27.93], [1.11, 2.37, 28.14]], "relaxed_positions_A": [[4.63, 2.94, 7.13], [0.31, 6.83, 7.01], [0.88, 1.27, 7.01], [5.25, 0.99, 7.1], [7.33, 1.28, 7.31], [1.64, 5.37, 7.29], [4.83, 7.36, 7.37], [6.53, 3.29, 7.32], [3.57, 4.7, 7.17], [-1.62, 7.32, 7.46], [0.82, 4.05, 8.49], [4.08, 0.16, 8.51], [3.53, 2.27, 8.65], [6.37, 5.71, 8.8], [1.43, 2.04, 8.81], [4.32, 6.02, 8.75], [2.2, 6.37, 8.92], [-1.22, 3.91, 9.11], [-0.64, 1.82, 9.18], [2.02, 0.05, 9.17], [1.65, 4.88, 10.38], [4.86, 7.3, 10.43], [4.85, 0.72, 10.41], [3.78, 4.79, 10.5], [4.06, 2.74, 10.62], [-1.64, 6.75, 10.6], [6.09, 3.16, 10.68], [1.9, 2.85, 10.76], [-0.4, 5.02, 10.76], [6.89, 1.13, 10.85], [-0.67, 7.93, 11.99], [4.06, 6.17, 12.07], [1.9, 5.99, 12.07], [-0.41, 2.16, 12.24], [-1.42, 4.02, 12.32], [4.26, 0.0, 12.32], [6.09, 5.88, 12.39], [1.62, 1.87, 12.56], [3.78, 2.05, 12.56], [6.35, 0.1, 12.64], [-1.22, 6.89, 13.81], [6.09, 3.02, 13.89], [3.78, 5.22, 13.9], [-0.41, 4.89, 13.97], [1.62, 5.31, 14.06], [7.31, 1.29, 14.06], [1.9, 3.25, 14.15], [0.82, 7.31, 14.21], [0.82, 0.73, 14.22], [4.06, 3.16, 14.3], [3.66, 8.03, 15.47], [6.9, 4.16, 15.55], [-2.17, 6.26, 15.55], [3.51, 1.68, 15.72], [4.26, 6.03, 15.8], [1.42, 2.01, 15.8], [-0.67, 2.34, 15.87], [1.62, 7.89, 16.04], [2.17, 5.8, 16.04], [4.86, 4.02, 16.12], [7.31, 0.86, 17.29], [2.02, 3.29, 17.37], [-0.82, 4.74, 17.38], [0.94, 0.77, 17.45], [-1.62, 6.74, 17.54], [4.06, 2.73, 17.54], [0.41, 7.17, 17.63], [4.74, 6.84, 17.69], [5.27, 1.0, 17.7], [1.22, 5.17, 17.78], [5.01, 3.92, 18.95], [1.22, 2.15, 19.03], [7.58, 1.97, 19.03], [2.43, 6.17, 19.2], [4.26, 0.0, 19.27], [-1.42, 4.02, 19.27], [3.25, 1.86, 19.35], [4.46, 5.88, 19.52], [-1.9, 6.07, 19.52], [0.67, 4.12, 19.6], [4.46, 2.87, 20.77], [0.41, 7.04, 20.85], [0.94, 1.2, 20.86], [5.27, 0.87, 20.92], [7.31, 1.29, 21.01], [1.62, 5.31, 21.01], [4.74, 7.27, 21.1], [6.5, 3.29, 21.17], [3.66, 4.74, 21.18], [-1.62, 7.17, 21.26], [0.8, 4.02, 22.41], [4.06, 0.15, 22.5], [3.52, 2.23, 22.5], [6.36, 5.7, 22.68], [1.42, 2.01, 22.71], [4.28, 6.02, 22.75], [2.19, 6.37, 22.81], [-1.21, 3.87, 22.97], [7.84, 1.77, 23.0], [2.01, -0.0, 23.05], [1.67, 4.9, 24.23], [4.89, 7.29, 24.4], [4.86, 0.76, 24.35], [3.83, 4.76, 24.37], [4.03, 2.72, 24.53], [-1.6, 6.75, 24.53], [6.06, 3.17, 24.56], [1.92, 2.84, 24.57], [-0.41, 5.02, 24.64], [6.89, 1.14, 24.8], [-0.64, 7.99, 25.72], [4.1, 6.16, 25.97], [2.03, 6.05, 25.82], [-0.43, 2.25, 25.99], [-1.39, 3.98, 26.07], [1.38, 7.87, 26.1], [6.17, 5.89, 26.54], [1.52, 1.73, 26.19], [3.55, 2.14, 26.59], [6.3, 0.12, 26.62], [-0.14, 1.75, 40.78], [8.21, 0.36, 41.03], [-2.42, 7.88, 39.74], [1.83, 0.35, 39.72], [-0.3, 7.89, 38.39], [8.23, 0.35, 38.42], [-2.43, 7.89, 37.13], [1.84, 0.35, 37.13], [-0.3, 1.86, 35.84], [8.23, 0.35, 35.84], [-2.43, 7.89, 34.56], [1.84, 0.35, 34.56], [-0.3, 7.89, 33.27], [8.23, 0.35, 33.27], [-2.43, 7.89, 31.98], [1.84, 0.35, 31.98], [-0.29, 7.88, 30.72], [8.24, 0.34, 30.69], [-2.44, 7.88, 29.35], [1.83, 0.35, 29.4], [-0.17, 7.75, 28.35], [8.26, 0.38, 28.08], [-1.56, 5.77, 40.78], [6.79, 4.38, 41.03], [-1.0, 3.87, 39.74], [0.41, 4.37, 39.72], [1.13, 3.87, 38.39], [6.81, 4.36, 38.42], [-1.01, 3.87, 37.13], [0.42, 4.37, 37.13], [-1.72, 5.88, 35.84], [6.81, 4.37, 35.84], [-1.01, 3.87, 34.56], [0.42, 4.37, 34.56], [1.12, 3.87, 33.27], [6.81, 4.37, 33.27], [-1.01, 3.87, 31.98], [0.42, 4.37, 31.98], [1.14, 3.86, 30.73], [6.81, 4.37, 30.7], [-0.99, 3.86, 29.42], [0.42, 4.38, 29.43], [1.27, 3.8, 28.39], [6.84, 4.33, 28.16], [4.12, 7.78, 40.78], [3.95, 6.39, 41.03], [4.68, 5.88, 39.74], [6.09, 6.38, 39.72], [-1.72, 5.88, 38.39], [3.97, 6.37, 38.42], [4.67, 5.88, 37.13], [6.1, 6.37, 37.13], [3.96, 7.89, 35.84], [3.97, 6.37, 35.84], [4.67, 5.88, 34.56], [6.1, 6.37, 34.56], [-1.72, 5.88, 33.27], [3.97, 6.37, 33.27], [4.67, 5.88, 31.98], [6.1, 6.37, 31.98], [-1.73, 5.89, 30.67], [3.97, 6.38, 30.69], [4.68, 5.88, 29.37], [6.09, 6.38, 29.34], [-1.7, 5.83, 27.99], [3.93, 6.37, 28.12], [4.12, 1.75, 40.78], [3.95, 0.36, 41.03], [1.84, 7.88, 39.74], [6.09, 0.35, 39.72], [3.97, 7.89, 38.39], [3.97, 0.35, 38.42], [1.83, 7.89, 37.13], [6.1, 0.35, 37.13], [3.96, 1.86, 35.84], [3.97, 0.35, 35.84], [1.83, 7.89, 34.56], [6.1, 0.35, 34.56], [3.96, 7.89, 33.27], [3.97, 0.35, 33.27], [1.83, 7.89, 31.98], [6.1, 0.35, 31.98], [3.96, 7.89, 30.67], [3.97, 0.35, 30.7], [1.85, 7.9, 29.39], [6.1, 0.36, 29.35], [4.01, 7.88, 27.99], [3.95, 0.34, 28.13], [5.54, 3.76, 40.78], [5.37, 2.37, 41.03], [6.1, 1.86, 39.74], [7.51, 2.36, 39.72], [-0.3, 1.86, 38.39], [5.39, 2.36, 38.42], [6.1, 1.86, 37.13], [7.52, 2.36, 37.13], [5.38, 3.87, 35.84], [5.39, 2.36, 35.84], [6.1, 1.86, 34.56], [7.52, 2.36, 34.56], [-0.3, 1.86, 33.27], [5.39, 2.36, 33.27], [6.1, 1.86, 31.98], [7.52, 2.36, 31.98], [-0.29, 1.84, 30.72], [5.39, 2.36, 30.7], [6.1, 1.85, 29.36], [7.52, 2.36, 29.43], [-0.19, 1.76, 28.34], [5.42, 2.38, 28.08], [2.7, 5.77, 40.78], [2.53, 4.38, 41.03], [3.26, 3.87, 39.74], [4.67, 4.37, 39.72], [5.39, 3.87, 38.39], [2.55, 4.36, 38.42], [3.25, 3.87, 37.13], [4.68, 4.37, 37.13], [2.54, 5.88, 35.84], [2.55, 4.37, 35.84], [3.25, 3.87, 34.56], [4.68, 4.37, 34.56], [5.38, 3.87, 33.27], [2.55, 4.37, 33.27], [3.25, 3.87, 31.98], [4.68, 4.37, 31.98], [5.39, 3.86, 30.72], [2.56, 4.37, 30.7], [3.27, 3.85, 29.38], [4.68, 4.37, 29.4], [5.55, 3.74, 28.38], [2.52, 4.39, 28.1], [-0.14, 7.78, 40.78], [-0.31, 6.39, 41.03], [0.42, 5.88, 39.74], [1.83, 6.38, 39.72], [2.55, 5.88, 38.39], [-0.29, 6.37, 38.42], [0.41, 5.88, 37.13], [1.84, 6.37, 37.13], [-0.3, 7.89, 35.84], [-0.29, 6.37, 35.84], [0.41, 5.88, 34.56], [1.84, 6.37, 34.56], [2.54, 5.88, 33.27], [-0.29, 6.37, 33.27], [0.41, 5.88, 31.98], [1.84, 6.37, 31.98], [2.55, 5.88, 30.72], [-0.29, 6.38, 30.69], [0.39, 5.88, 29.37], [1.82, 6.38, 29.41], [2.65, 5.78, 28.35], [-0.3, 6.37, 28.07], [1.28, 3.76, 40.78], [1.11, 2.37, 41.03], [1.84, 1.86, 39.74], [3.25, 2.36, 39.72], [3.97, 1.86, 38.39], [1.13, 2.36, 38.42], [1.83, 1.86, 37.13], [3.26, 2.36, 37.13], [1.12, 3.87, 35.84], [1.13, 2.36, 35.84], [1.83, 1.86, 34.56], [3.26, 2.36, 34.56], [3.96, 1.86, 33.27], [1.13, 2.36, 33.27], [1.83, 1.86, 31.98], [3.26, 2.36, 31.98], [3.97, 1.86, 30.67], [1.14, 2.35, 30.7], [1.87, 1.85, 29.41], [3.27, 2.36, 29.36], [4.04, 1.84, 27.97], [1.1, 2.4, 28.16]], "largest_force_eV_per_A": 0.161}, "run_times": ["structure search with the learned potential PET-MAD and D3 (296 atoms): 958 s on 16 vCPUs (Intel Xeon).", "r²SCAN+rVV10 potentials and edges of a bulk crystal in our DFT code, 2 runs (2 to 40 atoms): 5 to 10 s each on 16 vCPUs (AMD EPYC, Intel Xeon).", "HSE06 band edges of a bulk crystal in our DFT code (40 atoms): 41 s on 60 vCPUs (AMD EPYC).", "HSE06 band edges of a bulk crystal in our DFT code (2 atoms): 6 s on 16 vCPUs (AMD EPYC).", "r²SCAN+rVV10 relaxation of a slab in our DFT code, 6 runs (120 to 296 atoms): 79 to 1,311 s each on 16 vCPUs (AMD EPYC, Intel Xeon).", "r²SCAN+rVV10 single point of a slab in our DFT code, 2 runs (296 atoms): 186 to 273 s each on 60 vCPUs (AMD EPYC, Intel Xeon).", "r²SCAN+rVV10 single point of a slab in our DFT code, 3 runs (120 to 176 atoms): 73 to 137 s each on 16 vCPUs (AMD EPYC)."]}